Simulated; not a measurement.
{"title": "Ordered monolayers of R–COOH (R = benzyl) on bare monoclinic HfO₂(001)", "method": "Plane-wave PAW DFT in VASP 6.6.1, at 0 K with no vibrations. rev-vdW-DF2 relaxed the structures, and r²SCAN+rVV10, optB88-vdW and BEEF-vdW are single points on those. The three vdW-DFs use VASP's recommended PAW datasets at 500 eV, and r²SCAN+rVV10 harder ones at 600 eV. The single points have real-space projectors, a dipole correction and on a metal a finer mesh of k-points than the relaxations. Smearing is Gaussian, of 0.15 eV on a metal and otherwise 0.03, and energies are extrapolated to none. At each density, rigid molecules with extended chains were packed from random starts, the learned potential PET-MAD-S with D3 relaxed and varied the best of those, and DFT relaxed the lowest few. The free molecule is the lowest of up to four conformers, with its chain extended. A second search on the potential began from the lowest arrangements of the heads and their protons that it had found with ethyl tails.", "known_errors": "This kind of calculation missed our marks against measured monolayers, each of which was compared at its measured density, or else at the one with the lowest energy per molecule. For 33 layers the change of work function was off by 0.5 to 0.6 eV (69 to 87%, by the functional), mostly too negative, which is about as poor as guessing one value. Only 8 of those were measured from a clean face, and there rev-vdW-DF2 was off by 0.4 eV (56%). The tilts of 22 were off by 23° (109%), mostly too large. The thicknesses of 13 were off by 18%, and the densities of 18 by 19%, both mostly too small. The energies are unchecked. A second, harder search of 55 random layers found a packing over 0.1 eV lower for 3 of them, by up to 0.3 eV (16%). It moved their changes of work function, which depend strongly on the packing, by about 0.14 eV (12%) on average, and by up to 1.6 eV. Finer k-points moved 16 layers' energies by at most 0.02 eV (0.3% on average). The layer is a perfect crystal with at most three molecules in its cell, on a flat face. So small a cell can space the heads unevenly, which overstates a layer's crowding. A real layer has disordered chains, domains and pinholes, and may rebuild the face, as thiolates do on Cu, Ag and Au by binding adatoms. The search started from the stated form of the head, with acidic protons free to move, so another form may be lower. No barrier to forming the layer, or to its falling apart, was calculated. The energies leave out the entropy that a gas loses on binding, and any solvent, so they don't by themselves say which density forms. ", "face": {"name": "bare monoclinic HfO₂(001)", "made": "The slab was cut from the bulk crystal, with 4 trilayers, of which the lowest is held. Its back is bare and relaxed. It keeps the lattice constants of r²SCAN+rVV10, and was relaxed again in each layer's own cell.", "reference": "In some cells the clean face takes another form, which in rev-vdW-DF2 lowers its energy by 0.26 eV per nm², and changes its work function by +0.32 eV. The energies and changes of work function all count from that form, whose gain per area and vacuum level are from runs in one such cell."}, "molecule": {"formula": "C₈H₈O₂", "smiles": "OC(=O)Cc1ccccc1", "R": "benzyl"}, "equation": "R–COOH → RCOO* + H*", "notation": "* marks what is on the face, and a negative energy is downhill from the clean face and the gas. The H* is on one of the face's anions. A tilt is from the face's normal, and the thickness runs from the clean face's highest atom to each molecule's highest, both other than H, and is averaged over the cell's molecules. The change of work function is that of the vacuum level over the face, against that under the slab. It leaves out band bending.", "layers": [{"molecules_per_nm²": 3.79, "area_per_molecule_Å²": 26.4, "molecules_in_the_cell": 2, "k_points": "3×3", "energy_of_the_equation_per_molecule_eV": {"rev-vdW-DF2": -2.72, "r²SCAN+rVV10": -3.04, "optB88-vdW": -3.03, "BEEF-vdW": -2.0}, "energy_per_area_in_rev-vdW-DF2_eV_per_nm²": -10.3, "change_of_work_function_eV": {"rev-vdW-DF2": -1.95, "r²SCAN+rVV10": -2.0, "optB88-vdW": -1.96, "BEEF-vdW": -1.91}, "tilt_of_each_tail_degrees": [48, 48], "thickness_Å": 5.5, "each_molecule's_bonds_to_the_face_Å": ["O–Hf 2.26, O–Hf 2.29, O–Hf 2.48", "O–Hf 2.26, O–Hf 2.29, O–Hf 2.47"], "packings_relaxed_with_the_potential": 478, "DFT's_other_packings_above_it_eV_per_molecule": [0.0, 0.03, 0.12], "notes_on_the_results": {"doubts": ["One of the face's O has moved by 0.8 Å under the layer, and the values include that change of the face."]}}, {"molecules_per_nm²": 2.53, "area_per_molecule_Å²": 39.6, "molecules_in_the_cell": 2, "k_points": "2×3", "energy_of_the_equation_per_molecule_eV": {"rev-vdW-DF2": -2.95, "r²SCAN+rVV10": -3.31, "optB88-vdW": -3.23, "BEEF-vdW": -2.36}, "energy_per_area_in_rev-vdW-DF2_eV_per_nm²": -7.5, "change_of_work_function_eV": {"rev-vdW-DF2": -1.83, "r²SCAN+rVV10": -1.86, "optB88-vdW": -1.84, "BEEF-vdW": -1.79}, "tilt_of_each_tail_degrees": [65, 58], "thickness_Å": 5.2, "each_molecule's_bonds_to_the_face_Å": ["O–Hf 2.10, O–Hf 2.25", "O–Hf 2.08, O–Hf 2.27"], "packings_relaxed_with_the_potential": 404, "DFT's_other_packings_above_it_eV_per_molecule": [0.12, 0.31], "notes_on_the_results": {"doubts": ["One of the face's O has moved by 2.1 Å under the layer, and the values include that change of the face."]}}], "between_the_densities": {"molecules_per_nm²_with_the_lowest_energy_per_molecule": {"rev-vdW-DF2": 2.53, "r²SCAN+rVV10": 2.53, "optB88-vdW": 2.53, "BEEF-vdW": 2.53}, "one_density_is_within_0.05_eV_of_the_lowest_in_every_method": true, "energy_of_each_added_molecule_eV": {"from 2.53 to 3.79 per nm²": {"rev-vdW-DF2": -2.3, "r²SCAN+rVV10": -2.5, "optB88-vdW": -2.6, "BEEF-vdW": -1.3}}, "note": "An added molecule's energy is a small difference between two layers, which magnifies their errors several times."}, "structure_of_one_layer": {"molecules_per_nm²": 3.79, "cell_Å": [[-5.089, 5.184, 0.0], [-5.089, -5.184, 0.0], [0.0, 0.0, 36.0]], "atoms_Å": ["O -6.14 -1.50 1.00 held", "O -3.80 1.03 1.26 held", "Hf -7.37 -0.23 1.89 held", "Hf -4.98 2.40 2.10 held", "O -8.63 -1.51 2.67 held", "O -1.46 1.30 3.00 held", "O -6.24 -1.22 3.57", "O -4.22 1.61 4.00", "Hf -7.70 -2.37 4.46", "Hf -0.34 0.22 4.83", "O -8.93 -1.00 5.28", "O -1.91 1.31 5.75", "O -6.57 -1.34 6.16", "O -4.66 0.96 6.69", "Hf -8.10 -0.23 7.11", "Hf -5.87 -2.81 7.47", "O -4.22 3.53 7.91", "O -2.32 1.30 8.39", "O -6.99 -1.23 8.79", "O -5.08 -3.60 9.32", "Hf -3.45 2.75 9.75", "Hf -1.14 0.18 10.12", "O -4.60 4.20 10.55", "O -2.95 0.96 10.89", "O -6.14 3.69 1.00 held", "O -8.89 1.03 1.26 held", "Hf -2.28 -0.23 1.89 held", "Hf -4.98 -2.79 2.10 held", "O -3.54 -1.51 2.67 held", "O -6.55 1.30 3.00 held", "O -6.24 3.96 3.57", "O -4.22 -3.58 4.00", "Hf -2.61 -2.37 4.46", "Hf -5.43 0.22 4.83", "O -3.84 -1.00 5.28", "O -7.00 1.31 5.75", "O -1.48 -1.34 6.16", "O -4.66 -4.23 6.69", "Hf -3.01 -0.23 7.11", "Hf -5.87 2.37 7.47", "O -4.22 -1.66 7.91", "O -7.41 1.30 8.39", "O -1.90 -1.23 8.79", "O -5.08 1.59 9.32", "Hf -3.45 -2.44 9.75", "Hf -6.23 0.18 10.12", "O -4.60 -0.98 10.55", "O -8.04 0.96 10.88", "O -7.05 3.37 11.34", "C -6.23 2.72 12.13", "O -5.80 1.56 11.90", "C -5.77 3.44 13.38", "C -6.88 3.73 14.36", "C -7.05 2.92 15.49", "C -8.04 3.20 16.43", "C -8.87 4.31 16.26", "C -8.71 5.13 15.14", "C -7.72 4.84 14.20", "H -5.30 4.38 13.05", "H -4.98 2.83 13.84", "H -6.40 2.05 15.63", "H -8.16 2.55 17.30", "H -9.65 4.53 17.00", "H -9.36 5.99 15.00", "H -7.61 5.49 13.32", "O -7.05 -1.81 11.34", "C -6.23 -2.46 12.13", "O -5.80 -3.62 11.90", "C -5.77 -1.74 13.37", "C -6.88 -1.45 14.36", "C -7.73 -0.35 14.19", "C -8.71 -0.06 15.14", "C -8.87 -0.88 16.26", "C -8.03 -1.98 16.44", "C -7.04 -2.26 15.49", "H -5.31 -0.80 13.04", "H -4.98 -2.35 13.84", "H -7.62 0.30 13.31", "H -9.37 0.80 14.99", "H -9.65 -0.66 17.00", "H -8.14 -2.63 17.31", "H -6.38 -3.12 15.64", "H -8.74 0.22 10.87", "H -3.65 0.22 10.87"]}, "run_times": ["rev-vdW-DF2 relaxation of a molecule in VASP, with the learned potential PET-MAD-S choosing the steps, 2 runs (18 atoms): 328 to 359 s each on 32 vCPUs (AMD EPYC).", "single points of a molecule in VASP, in rev-vdW-DF2, optB88-vdW, BEEF-vdW (18 atoms): 261 s on 32 vCPUs (Intel Xeon).", "single points of a molecule in VASP, in r²SCAN+rVV10 (18 atoms): 386 s on 32 vCPUs (AMD EPYC).", "search over packings with the learned potential PET-MAD-S and D3, 14 runs (70 to 108 atoms): 498 to 1,503 s each on 32 vCPUs (AMD EPYC, Intel Xeon).", "rev-vdW-DF2 relaxation in VASP, with the learned potential PET-MAD-S choosing the steps, 9 runs (72 to 108 atoms): 374 to 1,760 s each on 32 vCPUs (AMD EPYC, Intel Xeon).", "rev-vdW-DF2 relaxation in VASP, with the learned potential PET-MAD-S choosing the steps, 4 runs (48 atoms): 321 to 1,894 s each on 16 vCPUs (AMD EPYC, Intel Xeon).", "single points in VASP, in rev-vdW-DF2, optB88-vdW, BEEF-vdW, 3 runs (72 to 108 atoms): 553 to 743 s each on 32 vCPUs (AMD EPYC).", "single points in VASP, in r²SCAN+rVV10, 4 runs (48 to 108 atoms): 871 to 2,862 s each on 32 vCPUs (AMD EPYC, Intel Xeon).", "single points in VASP, in rev-vdW-DF2, with spin, 2 runs (84 to 108 atoms): 843 to 1,872 s each on 32 vCPUs (AMD EPYC).", "single points in VASP, in rev-vdW-DF2, optB88-vdW, BEEF-vdW (48 atoms): 1,953 s on 16 vCPUs (AMD EPYC)."]}